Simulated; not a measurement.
{"title": "Diffusion of Ta through HfC, as an interstitial", "series": ["Guests in HfC, between the sites", "Ta in conducting carbides, between the sites"], "method": "Plane-wave PAW DFT in our DFT code, in a neutral periodic cell of the ideal crystal, of fixed size, at 0 K, with no zero-point energy or spin–orbit coupling. The learned potential PET-OMat-S 1.0 proposed starting structures, and gives none of the values. r²SCAN relaxed them with quicker settings: a 2×2×2 k-mesh, a smearing of 0.2 eV, coarser grids, larger cores for a host's late metals, and plane waves that fade out around 390 eV. r²SCAN's energies are single points at those structures, on a 5×5×5 mesh (interpolated from a coarser one) with that cutoff at 390 eV and a search for lower electronic and magnetic states, and are extrapolated from a smearing of 0.1 eV to none. PBEsol, RPBE and optB86b-vdW gave single points on the coarse mesh, with spin only where r²SCAN has moments and with those structures stretched to each one's own lattice, and take r²SCAN's correction for the mesh. Tantalum has 13 valence electrons.", "search": "The potential found 9 forms and tried 53 paths between them. r²SCAN then made 13 relaxations, screened the saddles that could matter by single points, and made 6 climbing-image elastic bands, from bent starts. No saddle's vibrations were calculated. The search lets the guest push out a host atom that stays near, but adds no other defect to the ideal crystal. This is diffusion through the perfect lattice, while in a real film grain boundaries are often much faster.", "definitions": "The migration barrier is the highest saddle of the lowest path found on which the guest can travel without end, over the defect's lowest form. The highest saddle over the guest's own element is the solution energy plus the barrier. The guest comes from body-centred cubic Ta. The host's formation energy takes its carbon from diamond. A relaxation volume is by how much the defect would swell a free crystal, and directions are on the conventional cell's three axes.", "known_errors": "Interstitials' barriers in compounds haven't been checked against measurements. In tests, a final mesh 1.6 times as dense moved 9 barriers by 0.01 eV on average (0.4% of their size, and 0.03 eV at most), and 21 vacancies' formation energies by 0.03 eV on average (1.4% of their size, and 0.13 eV at most). Cells of twice the size moved 14 barriers by 0.09 eV on average (3.0% of their size, and 0.39 eV at most), and 12 vacancies' formation energies by 0.07 eV on average (2.3% of their size, and 0.29 eV at most). VASP in our DFT code's place moved 7 barriers by 0.01 eV on average (0.3% of their size, and 0.02 eV at most), and 4 vacancies' formation energies by 0.01 eV on average (0.3% of their size, and 0.02 eV at most). The search can miss a lower path or form. Of 53 routes that a test searched again, twice as hard and with other potentials, 4 ended with a saddle or a resting form over 0.1 eV lower, and 2 with one that much higher, by up to 23% of the barrier. ", "host": {"name": "HfC", "structure": "rock salt", "space_group": "Fm-3m (225)", "r²SCAN lattice constants, Å": [4.641, 4.641, 4.641], "r²SCAN bulk modulus, GPa": 245, "supercell": "128 sites, at least 13.13 Å from their images", "formation energy, eV per atom": {"r²SCAN": -1.14, "PBEsol": -1.0, "RPBE": -0.97, "optB86b-vdW": -1.05}, "r²SCAN mean Bader charges, e": {"Hf": 2.07, "C": -2.07}, "r²SCAN chemical potentials, in eV from the pure elements'": {"Hf-rich (where C vacancies cost nothing)": {"Hf": -0.84, "C": -1.44}, "C-rich": {"Hf": -2.28, "C": 0.0}}}, "values": {"migration barrier, eV": {"r²SCAN": 1.85, "PBEsol": 1.55, "RPBE": 1.61, "optB86b-vdW": 1.58}, "solution energy, eV": {"r²SCAN": 9.61, "PBEsol": 9.97, "RPBE": 9.45, "optB86b-vdW": 9.81}, "highest saddle over the guest's own element, eV": {"r²SCAN": 11.45, "PBEsol": 11.53, "RPBE": 11.06, "optB86b-vdW": 11.39}, "directions": "That barrier is for travel in all three dimensions.", "agreement": "r²SCAN, PBEsol, RPBE and optB86b-vdW put the migration barrier from 1.55 to 1.85 eV, a spread of 16% of r²SCAN's value."}, "rates": {"about": "Each is log₁₀ of a rate in s⁻¹, as ν exp(−E/kT) with that functional's energy. ν is 2.6 THz, the frequency in a sine-shaped well of the limiting hop's r²SCAN height, length and mass. That leaves out the entropy and the number of equivalent hops, which can add two or more decades, and an error of 0.1 eV is 0.75 decades at 400 °C.", "one interstitial's passages over the highest saddle": {"100 °C": {"r²SCAN": -12.5, "PBEsol": -8.6, "RPBE": -9.3, "optB86b-vdW": -8.9}, "400 °C": {"r²SCAN": -1.4, "PBEsol": 0.8, "RPBE": 0.4, "optB86b-vdW": 0.6}, "800 °C": {"r²SCAN": 3.8, "PBEsol": 5.1, "RPBE": 4.9, "optB86b-vdW": 5.0}}}, "the lowest form, in r²SCAN": {"form": "The guest lies off the sites, 2.0 Å from the nearest.", "guest's nearest atoms' distances, Å": {"C": [2.01, 2.01, 2.01, 2.01], "Hf": [2.48, 2.48, 2.48, 2.48]}, "guest's Bader charge, e": 1.3, "guest's Bader volume, Å³": 10.7, "guest's moment, μB": 0.0, "relaxation volume, Å³": 29.2, "atoms around the guest (x y z from it, Å)": "C 1.16 -1.16 1.16; C 1.16 1.16 -1.16; C -1.16 1.16 1.16; C -1.16 -1.16 -1.16; Hf -1.44 1.42 -1.44; Hf -1.44 -1.44 1.42; Hf 1.42 -1.44 -1.44; Hf 1.43 1.43 1.43"}, "the highest saddle, in r²SCAN": {"on a hop in which": "the guest moves 1.89 Å and an atom of Hf moves 1.85 Å", "guest's nearest atoms' distances, Å": {"C": [1.98, 1.98, 2.26], "Hf": [2.29, 2.43]}, "guest's Bader charge, e": 1.25, "guest's Bader volume, Å³": 11.7, "guest's moment, μB": 0.0, "relaxation volume, Å³": 29.4, "atoms around the guest (x y z from it, Å)": "C -1.67 1.06 0.19; C 1.06 -1.67 0.19; C 0.89 0.89 -1.88; Hf 1.61 1.61 0.23; Hf -1.71 -1.71 0.19; C 0.91 0.91 2.26; Hf -1.50 0.97 -2.22; Hf 0.97 -1.50 -2.22; C -1.39 -1.39 -2.09; Hf -1.45 0.95 2.48; Hf 0.95 -1.45 2.48; C -1.42 -1.42 2.44"}, "path": {"about": "Energies here are r²SCAN's with the quicker settings, over form A, which is the lowest with the final ones. These hops can be repeated without end, and each round advances the guest by 2.68 Å along [1 -1 -1] on average.", "forms": {"A": {"energy, eV": 0.0, "form": "The guest lies off the sites, 2.0 Å from the nearest."}, "B": {"energy, eV": 0.35, "form": "The guest is on a site of Hf, 0.55 Å from its centre. An atom of Hf (2.5 Å from the guest) lies off the sites, 2.06 Å from an atom of C."}}, "hops": [{"from": "A", "to": "B", "in which": "the guest moves 1.89 Å and an atom of Hf moves 1.85 Å", "top, eV": 1.83}, {"from": "B", "to": "A", "in which": "the guest moves 1.89 Å and an atom of Hf moves 1.85 Å", "top, eV": 1.83}]}, "run_times": ["r²SCAN relaxation of the perfect supercell, in our DFT code (128 atoms): 133 s on 16 vCPUs (AMD EPYC).", "r²SCAN single points at the full cutoff, on the fine mesh with a search for lower electronic states, and on the coarse mesh, in our DFT code (128 atoms): 695 s on 32 vCPUs (AMD EPYC).", "single points in PBEsol, RPBE, optB86b-vdW, in our DFT code (128 atoms): 339 s on 8 vCPUs (AMD EPYC).", "relaxations of a reference crystal or molecule in each functional, in our DFT code, 8 runs (1 to 8 atoms): 4 to 20 s each on 8 vCPUs (AMD EPYC).", "a search for forms and paths with the learned potential PET-OMat-S 1.0, which only proposes structures (129 atoms): 630 s on 8 vCPUs (AMD EPYC).", "a stretch of the search for the lowest path, which is many r²SCAN relaxations and elastic bands, in our DFT code (129 atoms): 270 s on one H100.", "r²SCAN single points at the full cutoff, on the fine mesh with a search for lower electronic states, and on the coarse mesh, in our DFT code, 2 runs (129 atoms): 43 to 44 s each on one H100.", "single points in PBEsol, RPBE, optB86b-vdW, in our DFT code (129 atoms): 16 s on one H100."]}